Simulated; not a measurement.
{"formula": "Rb3B6O10Cl", "space_group": "R3m", "property": "orbital make-up of the electronic states", "method": {"name": "r²SCAN, with Löwdin's projections of the states", "program": "our DFT code", "known_error": "In our tests on 61 crystals, our DFT code and VASP agreed within 0.05 eV on a centre and 1 point on a share nine times in ten, but another choice of orbitals often changes a share by 10 to 60% of itself, and typically moves a centre by 0.1 eV, or by 0.3 for an early metal's d and 0.7 for a metal's p."}, "notes": ["Our DFT code projects the states on free atoms' orbitals, made orthogonal by Löwdin's method, and our own script averages over energy, so counts and shares are approximate.", "A shell's centre is the mean energy of the middle 80% of its filled states, over all its element's atoms, and its marks are the means around their 10% and 90% points. Its count includes its share of the bonds, so a formally empty shell has one too.", "What a shell has below the lowest energy that is counted, as in the 2s bands of N, O and F, is left out, so its count can be short.", "Energies are from the valence-band top, and states are counted down to −12 eV, or −17 for Rb 4p. A shell may have gaps between its marks, so its centre is a mean and needn't be a level. Weight in a distant band can pull a mark far out, and the centre too.", "The shares of the highest filled and the lowest empty state are means over any states that are degenerate with them. Those within 0.3 eV can differ, since a flatter band nearby can outweigh that state.", "These states are calculated without spin–orbit coupling, which would split Rb 4p.", "The remaining notes are on the crystal's structure and ground state.", "The gap in r²SCAN is typically 20 to 30% too narrow, by our tests."], "caution": "Some of these results are doubtful; see the notes after them.", "values": {"filled_shells": {"Rb 4p": {"electrons_per_atom": 6.0, "centre_eV": -8.18, "lower_mark_eV": -8.4, "upper_mark_eV": -7.7}, "B 2p": {"electrons_per_atom": 1.1, "centre_eV": -5.44, "lower_mark_eV": -7.9, "upper_mark_eV": -2.5}, "O 2p": {"electrons_per_atom": 4.9, "centre_eV": -3.24, "lower_mark_eV": -7.8, "upper_mark_eV": -0.7}, "Cl 3p": {"electrons_per_atom": 5.8, "centre_eV": -0.16, "lower_mark_eV": -0.3, "upper_mark_eV": 0.0}}, "shares_within_0.3_eV_of_the_valence_band_top_percent": {"Cl 3p": 79, "O 2p": 18, "the rest": 3}, "shares_within_0.3_eV_of_the_conduction_band_bottom_percent": {"B 2p": 2, "O 2p": 2, "the rest": 96}, "shares_of_the_highest_filled_state_percent": {"Cl 3p": 97, "O 2p": 1, "the rest": 2}, "shares_of_the_lowest_empty_state_percent": {"B 2p": 1, "O 2p": 1, "the rest": 98}}, "structure": {"cell": {"a": 10.257, "c": 9.06}, "sites": [["Rb", "9b", 0.156, 0.844, 0], ["B", "9b", 0.1474, 0.8526, 0.5588], ["B", "9b", 0.2461, 0.7539, 0.3442], ["O", "3a", 0, 0, 0.6798], ["O", "9b", 0.2176, 0.7824, 0.4947], ["O", "18c", 0.1045, 0.4373, 0.2643], ["Cl", "3a", 0, 0, 0.2115]], "relaxed_in": "r²SCAN", "starting_structure": "a guess, made by putting other elements into another crystal's structure, and relaxing or resizing it with learned potentials"}, "ground_state": {"method": "r²SCAN", "program": "our DFT code", "energy_above_hull_meV_per_atom": 4, "magnetic_order": "none"}, "notes_on_the_results": {"notes": ["The highest energy at which Rb 4p holds most of the states is −8.00 eV, with no empty range between that and the next filled states.", "The rest of the states lies in shells that aren't named, such as most elements' outer s, or in no orbital, as between the atoms. At the conduction-band bottom it is so large that the named shells are a poor description. Most metals' empty p shells aren't projected on, so their neighbours' counts and shares take in part of that weight."]}, "run_times": {"this_property": ["Our DFT code, r²SCAN single point with density of states (20 atoms, 4×4×4 k-mesh, 9×9×9 k-mesh for the density of states): 29 s on 16 vCPUs (Intel Xeon)."]}}